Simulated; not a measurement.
{"material": "Pnnm OsAs₂(010) on F-43m CdS(110)", "family": "junctions of semiconductors and insulators", "design": {"substrate": "CdS F-43m", "film": "OsAs2", "fit": 1}, "method": "One abrupt interface between two stoichiometric slabs in vacuum, at 0 K, with the film strained to the substrate. Each crystal was relaxed beforehand in r²SCAN+rVV10 in VASP. The learned potential PET-MAD ranked its faces and endings, and with D3 chose the arrangement, and but for a ferromagnet set the film's thinning and inner displacements and each slab's far face, which DFT holds as they are. r²SCAN+rVV10 in our DFT code (PAW, 480 eV, dipole correction) relaxed up to 6 Å on each side of the interface, and the same atoms of each slab alone, for up to three pairs of endings. The values are those of the pair with the highest work of separation less what its two cuts cost in the potential. Band edges are those of the unstrained bulk crystals in HSE06, plus any spin–orbit shift from r²SCAN in VASP, lined up by the atoms' potentials in each slab's middle, and followed to the interface along any field there.", "check_against_measurements": {"summary": "The valence offsets were compared with published measurements on 103 pairs, whatever face was measured, and the conduction offsets on 40, many of them derived from measured gaps. They were 0.91 and 0.93 eV off (root mean square). Half of the valence offsets were within 0.38 eV, but 19 missed by over 1 eV, and the worst by 3.9 eV. Sorted afterwards, those with a face that is said to be made neutral by a partly filled plane, or with a warning of a field, did no better than predicting no change, and those with a gap of over 6 eV were about 1.2 eV off. The work and the dipole are unchecked. About a fifth of the library was added after this comparison: most of its magnets, ordered alloys and semimetals, every crystal of over 24 atoms, and those with Pr, Nd or a noble gas.", "properties": {"valence offset": {"bar": "missed, with a mean error in a change of 0.92 eV, against a bar of 0.35 and 1.76 for predicting no change", "least_change_taken_as_resolved": "0.95 eV"}, "conduction offset": {"bar": "missed, with a mean error in a change of 0.70 eV, against a bar of 0.35 and 1.42 for predicting no change", "least_change_taken_as_resolved": "0.95 eV"}}}, "known_limit": "Our DFT code often warns that a k-mesh, which is shifted off Γ, lacks the crystal's symmetry. For 107 bulk crystals with that warning, the HSE06 gaps were within 0.1 eV of VASP's. Its effect on the slabs is untested.", "warnings": ["Nothing tests whether the two crystals would react, or whether this interface could be grown. Other faces, endings or oxygen contents can give very different values."], "caution": "Some of these results are doubtful; see the notes after them.", "substrate": {"formula": "CdS", "space_group": "F-43m", "lattice_lengths_A": [5.862, 5.862, 5.862], "face": "(110)", "cells_in_the_ending": 1, "outer_planes_before_relaxing": "CdS, CdS at 2.1 Å", "hse06_gap_eV": 2.11, "spin_orbit_coupling_included": true, "bare_ionisation_energy_eV": 6.69, "bare_electron_affinity_eV": 4.58}, "film": {"formula": "OsAs2", "space_group": "Pnnm", "lattice_lengths_A": [5.411, 6.197, 3.027], "face": "(010)", "cells_in_the_ending": 1, "outer_planes_before_relaxing": "As, Os at 0.8 Å, As at 1.7 Å", "hse06_gap_eV": 1.25, "spin_orbit_coupling_included": true, "bare_ionisation_energy_eV": 5.86, "bare_electron_affinity_eV": 4.6}, "fit": "6 cells of OsAs₂(010) on 4 of CdS(110), with [001] along [001], in 97.2 Å² and 232 atoms; the film is strained by +2.1% and −3.2% in the plane and −0.1% along its normal", "values": {"valence_offset_eV": 0.73, "conduction_offset_eV": -0.12, "work_of_separation_J_per_m2": 0.62, "shortest_distance_across_A": 2.23, "interface_dipole_eV": -0.11, "alignment": "between types I and II, as the two conduction edges are nearly level"}, "standard_errors": {}, "definitions": {"valence_offset_eV": "The film's valence edge less the substrate's.", "conduction_offset_eV": "The film's conduction edge less the substrate's.", "work_of_separation_J_per_m2": "The energy to part the interface into two relaxed slabs, with the film still strained.", "shortest_distance_across_A": "The shortest distance between an atom of the substrate and one of the film.", "interface_dipole_eV": "How far joining raises the film's levels against the substrate's, from where a common vacuum level puts them."}, "search": ["the learned potential PET-MAD, with D3's dispersion, relaxed 32 placings, and has a work of separation of 0.74 J/m² for this one", "CdS ends, before relaxing and in one cell of its face, in CdS, CdS at 2.1 Å", "OsAs₂ ends, before relaxing and in one cell of its face, in As, Os at 0.8 Å, As at 1.7 Å"], "other_endings": [], "bonding": "shortest distance across 2.23 Å (As–S, the film's atom first); contacts within 1.17 times their covalent radii and 0.7 Å of both atoms' shortest: As–S 1.0 per nm² at 2.23 Å, Os–S 3.1 per nm² at 2.46–2.76 Å, As–Cd 2.1 per nm² at 2.55–2.58 Å, Os–Cd 2.1 per nm² at 2.79–2.84 Å", "structure": {"cell_A": [[0.0, 5.862, 0.0], [-16.58, 0.0, 0.0], [0.0, 0.0, 60.48]], "symbols": "Cd S Cd S Cd S Cd S Cd S Cd S Cd S Cd S Cd S Cd S Cd S Cd S Cd S Cd S Cd S Cd S Cd S Cd S Cd S Cd S Cd S Cd S Cd S Cd S Cd S Cd S Cd S Cd S Cd S Cd S Cd S Cd S Cd S Cd S Cd S Cd S Cd S Cd S Cd S Cd S Cd S Cd S Cd S Cd S As Os As As Os As As Os As As Os As As Os As As Os As As Os As As Os As As Os As As Os As As Os As As Os As As Os As As Os As As Os As As Os As As Os As As Os As As Os As As Os As As Os As As Os As As Os As As Os As As Os As As Os As As Os As As Os As As Os As As Os As As Os As As Os As As Os As As Os As As Os As As Os As As Os As As Os As As Os As As Os As As Os As As Os As As Os As As Os As As Os As As Os As As Os As As Os As", "substrate_atoms": 88, "positions_from_the_learned_potential_A": [[-12.43, 0.44, 7.96], [-10.36, 1.59, 7.31], [-10.36, 2.96, 9.41], [-12.43, 4.42, 9.58], [-12.43, 0.05, 11.65], [-10.36, 1.51, 11.55], [-10.36, 2.93, 13.66], [-12.44, 4.4, 13.66], [-12.44, 0.0, 15.73], [-10.36, 1.47, 15.73], [-10.36, 2.93, 17.8], [-12.44, 4.4, 17.8], [-12.44, 0.0, 19.87], [-10.36, 1.47, 19.87], [-10.36, 2.93, 21.95], [-12.44, 4.4, 21.95], [-12.46, 0.09, 23.94], [-10.35, 1.53, 24.09], [-10.42, 2.87, 26.29], [-12.46, 4.33, 25.86], [-12.24, 5.29, 28.14], [-11.79, 2.01, 28.25], [-8.28, 0.44, 7.96], [-6.21, 1.59, 7.31], [-6.21, 2.96, 9.41], [-8.28, 4.42, 9.58], [-8.29, 0.05, 11.65], [-6.21, 1.51, 11.55], [-6.22, 2.93, 13.66], [-8.29, 4.4, 13.66], [-8.29, 0.0, 15.73], [-6.22, 1.47, 15.73], [-6.22, 2.93, 17.8], [-8.29, 4.4, 17.8], [-8.29, 0.0, 19.87], [-6.22, 1.47, 19.87], [-6.22, 2.93, 21.95], [-8.29, 4.4, 21.95], [-8.31, 0.09, 23.92], [-6.23, 1.55, 24.1], [-6.19, 3.16, 26.12], [-8.37, 4.4, 25.98], [-8.15, 0.15, 27.79], [-6.22, 1.67, 28.18], [-4.14, 0.44, 7.96], [-2.06, 1.59, 7.31], [-2.07, 2.96, 9.41], [-4.14, 4.42, 9.58], [-4.14, 0.05, 11.65], [-2.07, 1.51, 11.55], [-2.07, 2.93, 13.66], [-4.15, 4.4, 13.66], [-4.15, 0.0, 15.73], [-2.07, 1.47, 15.73], [-2.07, 2.93, 17.8], [-4.15, 4.4, 17.8], [-4.15, 0.0, 19.87], [-2.07, 1.47, 19.87], [-2.07, 2.93, 21.95], [-4.15, 4.4, 21.95], [-4.18, 0.08, 23.89], [-2.06, 1.42, 23.99], [-2.0, 2.95, 25.98], [-4.04, 4.49, 25.99], [-3.8, 0.54, 27.55], [-1.5, 1.76, 28.2], [-16.57, 0.44, 7.96], [-14.5, 1.59, 7.31], [-14.5, 2.96, 9.41], [-16.57, 4.42, 9.58], [-16.58, 0.05, 11.65], [-14.5, 1.51, 11.55], [-14.51, 2.93, 13.66], [0.0, 4.4, 13.66], [0.0, 0.0, 15.73], [-14.51, 1.47, 15.73], [-14.51, 2.93, 17.8], [0.0, 4.4, 17.8], [0.0, 0.0, 19.87], [-14.51, 1.47, 19.87], [-14.51, 2.93, 21.95], [0.0, 4.4, 21.95], [-16.45, 0.06, 23.96], [-14.47, 1.57, 24.1], [-14.4, 2.79, 26.48], [-16.46, 4.21, 25.82], [-0.53, 5.28, 27.95], [-14.64, 0.56, 27.8], [-6.83, 4.98, 53.17], [-8.55, 0.58, 52.14], [-10.42, 4.98, 51.48], [-7.69, 0.58, 49.98], [-11.38, 4.98, 49.18], [-9.59, 0.58, 48.34], [-6.8, 4.99, 46.92], [-8.63, 0.57, 46.09], [-10.45, 4.96, 45.27], [-7.69, 0.57, 43.82], [-11.39, 4.97, 43.0], [-9.57, 0.6, 42.17], [-6.8, 4.99, 40.73], [-8.63, 0.57, 39.9], [-10.45, 4.96, 39.08], [-7.69, 0.57, 37.63], [-11.39, 4.97, 36.81], [-9.57, 0.6, 35.98], [-6.84, 4.98, 34.58], [-8.63, 0.59, 33.74], [-10.45, 4.98, 32.92], [-7.63, 0.56, 31.51], [-11.32, 4.94, 30.7], [-9.52, 0.55, 29.94], [-1.31, 4.98, 53.17], [-3.02, 0.58, 52.14], [-4.89, 4.98, 51.48], [-2.17, 0.58, 49.98], [-5.86, 4.98, 49.18], [-4.06, 0.58, 48.34], [-1.27, 4.99, 46.92], [-3.1, 0.57, 46.09], [-4.92, 4.96, 45.27], [-2.16, 0.57, 43.82], [-5.87, 4.97, 43.0], [-4.04, 0.6, 42.17], [-1.27, 4.99, 40.73], [-3.1, 0.57, 39.9], [-4.92, 4.96, 39.08], [-2.16, 0.57, 37.63], [-5.87, 4.97, 36.81], [-4.04, 0.6, 35.98], [-1.29, 4.97, 34.55], [-3.09, 0.58, 33.75], [-4.94, 4.97, 32.98], [-2.08, 0.55, 31.53], [-5.81, 4.91, 30.82], [-4.02, 0.49, 30.09], [-12.36, 4.98, 53.17], [-14.08, 0.58, 52.14], [-15.95, 4.98, 51.48], [-13.22, 0.58, 49.98], [-0.33, 4.98, 49.18], [-15.11, 0.58, 48.34], [-12.33, 4.99, 46.92], [-14.15, 0.57, 46.09], [-15.98, 4.96, 45.27], [-13.22, 0.57, 43.82], [-0.34, 4.97, 43.0], [-15.09, 0.6, 42.17], [-12.33, 4.99, 40.73], [-14.15, 0.57, 39.9], [-15.98, 4.96, 39.08], [-13.22, 0.57, 37.63], [-0.34, 4.97, 36.81], [-15.09, 0.6, 35.98], [-12.35, 4.98, 34.54], [-14.15, 0.6, 33.69], [-15.98, 4.98, 32.9], [-13.08, 0.59, 31.46], [-0.28, 4.93, 30.69], [-15.11, 0.64, 29.98], [-6.83, 2.05, 53.17], [-8.55, 3.51, 52.14], [-10.42, 2.05, 51.48], [-7.69, 3.51, 49.98], [-11.38, 2.05, 49.18], [-9.59, 3.51, 48.34], [-6.8, 2.06, 46.92], [-8.63, 3.5, 46.09], [-10.45, 2.03, 45.27], [-7.69, 3.5, 43.82], [-11.39, 2.04, 43.0], [-9.57, 3.53, 42.17], [-6.8, 2.06, 40.73], [-8.63, 3.5, 39.9], [-10.45, 2.03, 39.08], [-7.69, 3.5, 37.63], [-11.39, 2.04, 36.81], [-9.57, 3.53, 35.98], [-6.8, 2.05, 34.56], [-8.63, 3.5, 33.74], [-10.45, 2.06, 32.88], [-7.71, 3.49, 31.45], [-11.29, 2.08, 30.59], [-9.49, 3.55, 29.71], [-1.31, 2.05, 53.17], [-3.02, 3.51, 52.14], [-4.89, 2.05, 51.48], [-2.17, 3.51, 49.98], [-5.86, 2.05, 49.18], [-4.06, 3.51, 48.34], [-1.27, 2.06, 46.92], [-3.1, 3.5, 46.09], [-4.92, 2.03, 45.27], [-2.16, 3.5, 43.82], [-5.87, 2.04, 43.0], [-4.04, 3.53, 42.17], [-1.27, 2.06, 40.73], [-3.1, 3.5, 39.9], [-4.92, 2.03, 39.08], [-2.16, 3.5, 37.63], [-5.87, 2.04, 36.81], [-4.04, 3.53, 35.98], [-1.27, 2.06, 34.54], [-3.1, 3.51, 33.73], [-4.93, 2.06, 32.91], [-2.2, 3.53, 31.42], [-5.8, 2.03, 30.66], [-4.06, 3.55, 29.74], [-12.36, 2.05, 53.17], [-14.08, 3.51, 52.14], [-15.95, 2.05, 51.48], [-13.22, 3.51, 49.98], [-0.33, 2.05, 49.18], [-15.11, 3.51, 48.34], [-12.33, 2.06, 46.92], [-14.15, 3.5, 46.09], [-15.98, 2.03, 45.27], [-13.22, 3.5, 43.82], [-0.34, 2.04, 43.0], [-15.09, 3.53, 42.17], [-12.33, 2.06, 40.73], [-14.15, 3.5, 39.9], [-15.98, 2.03, 39.08], [-13.22, 3.5, 37.63], [-0.34, 2.04, 36.81], [-15.09, 3.53, 35.98], [-12.32, 2.06, 34.53], [-14.15, 3.51, 33.7], [-16.0, 2.07, 32.85], [-13.22, 3.52, 31.36], [-0.38, 2.08, 30.62], [-15.15, 3.52, 29.64]], "relaxed_positions_A": [[-12.43, 0.44, 7.96], [-10.36, 1.59, 7.31], [-10.36, 2.96, 9.41], [-12.43, 4.42, 9.58], [-12.43, 0.05, 11.65], [-10.36, 1.51, 11.55], [-10.36, 2.93, 13.66], [-12.44, 4.4, 13.66], [-12.44, 0.0, 15.73], [-10.36, 1.47, 15.73], [-10.36, 2.93, 17.8], [-12.44, 4.4, 17.8], [-12.44, 0.0, 19.87], [-10.36, 1.47, 19.87], [-10.36, 2.93, 21.95], [-12.44, 4.4, 21.95], [-12.46, 0.11, 23.94], [-10.35, 1.53, 24.09], [-10.46, 2.87, 26.31], [-12.48, 4.35, 25.83], [-12.21, 5.31, 28.14], [-11.85, 2.09, 28.29], [-8.28, 0.44, 7.96], [-6.21, 1.59, 7.31], [-6.21, 2.96, 9.41], [-8.28, 4.42, 9.58], [-8.29, 0.05, 11.65], [-6.21, 1.51, 11.55], [-6.22, 2.93, 13.66], [-8.29, 4.4, 13.66], [-8.29, 0.0, 15.73], [-6.22, 1.47, 15.73], [-6.22, 2.93, 17.8], [-8.29, 4.4, 17.8], [-8.29, 0.0, 19.87], [-6.22, 1.47, 19.87], [-6.22, 2.93, 21.95], [-8.29, 4.4, 21.95], [-8.31, 0.08, 23.93], [-6.24, 1.55, 24.1], [-6.21, 3.14, 26.14], [-8.39, 4.41, 25.98], [-8.22, 0.22, 27.74], [-6.23, 1.65, 28.18], [-4.14, 0.44, 7.96], [-2.06, 1.59, 7.31], [-2.07, 2.96, 9.41], [-4.14, 4.42, 9.58], [-4.14, 0.05, 11.65], [-2.07, 1.51, 11.55], [-2.07, 2.93, 13.66], [-4.15, 4.4, 13.66], [-4.15, 0.0, 15.73], [-2.07, 1.47, 15.73], [-2.07, 2.93, 17.8], [-4.15, 4.4, 17.8], [-4.15, 0.0, 19.87], [-2.07, 1.47, 19.87], [-2.07, 2.93, 21.95], [-4.15, 4.4, 21.95], [-4.2, 0.07, 23.9], [-2.06, 1.39, 23.97], [-2.0, 2.91, 25.96], [-4.05, 4.47, 25.98], [-3.82, 0.52, 27.55], [-1.51, 1.77, 28.21], [-16.57, 0.44, 7.96], [-14.5, 1.59, 7.31], [-14.5, 2.96, 9.41], [-16.57, 4.42, 9.58], [-16.58, 0.05, 11.65], [-14.5, 1.51, 11.55], [-14.51, 2.93, 13.66], [0.0, 4.4, 13.66], [0.0, 0.0, 15.73], [-14.51, 1.47, 15.73], [-14.51, 2.93, 17.8], [0.0, 4.4, 17.8], [0.0, 0.0, 19.87], [-14.51, 1.47, 19.87], [-14.51, 2.93, 21.95], [0.0, 4.4, 21.95], [-16.45, 0.06, 23.97], [-14.48, 1.59, 24.11], [-14.4, 2.79, 26.53], [-16.47, 4.19, 25.8], [-0.59, 5.27, 27.94], [-14.69, 0.51, 27.86], [-6.82, 4.97, 53.22], [-8.54, 0.57, 52.2], [-10.41, 4.97, 51.53], [-7.68, 0.57, 50.04], [-11.37, 4.97, 49.23], [-9.58, 0.57, 48.4], [-6.79, 4.98, 46.97], [-8.62, 0.56, 46.15], [-10.44, 4.95, 45.32], [-7.68, 0.56, 43.88], [-11.38, 4.96, 43.06], [-9.56, 0.58, 42.23], [-6.79, 4.98, 40.79], [-8.62, 0.56, 39.96], [-10.44, 4.95, 39.14], [-7.68, 0.56, 37.69], [-11.38, 4.96, 36.87], [-9.56, 0.58, 36.04], [-6.84, 4.96, 34.64], [-8.62, 0.57, 33.8], [-10.44, 4.96, 32.98], [-7.64, 0.56, 31.55], [-11.34, 4.95, 30.76], [-9.51, 0.52, 29.96], [-1.3, 4.97, 53.22], [-3.01, 0.57, 52.2], [-4.88, 4.97, 51.53], [-2.16, 0.57, 50.04], [-5.85, 4.97, 49.23], [-4.05, 0.57, 48.4], [-1.26, 4.98, 46.97], [-3.09, 0.56, 46.15], [-4.91, 4.95, 45.32], [-2.15, 0.56, 43.88], [-5.86, 4.96, 43.06], [-4.03, 0.58, 42.23], [-1.26, 4.98, 40.79], [-3.09, 0.56, 39.96], [-4.91, 4.95, 39.14], [-2.15, 0.56, 37.69], [-5.86, 4.96, 36.87], [-4.03, 0.58, 36.04], [-1.28, 4.96, 34.61], [-3.08, 0.57, 33.8], [-4.94, 4.96, 33.03], [-2.11, 0.53, 31.56], [-5.83, 4.9, 30.89], [-4.02, 0.45, 30.09], [-12.35, 4.97, 53.22], [-14.07, 0.57, 52.2], [-15.94, 4.97, 51.53], [-13.21, 0.57, 50.04], [-0.32, 4.97, 49.23], [-15.1, 0.57, 48.4], [-12.32, 4.98, 46.97], [-14.14, 0.56, 46.15], [-15.97, 4.95, 45.32], [-13.21, 0.56, 43.88], [-0.33, 4.96, 43.06], [-15.08, 0.58, 42.23], [-12.32, 4.98, 40.79], [-14.14, 0.56, 39.96], [-15.97, 4.95, 39.14], [-13.21, 0.56, 37.69], [-0.33, 4.96, 36.87], [-15.08, 0.58, 36.04], [-12.34, 4.97, 34.6], [-14.15, 0.59, 33.74], [-15.96, 4.97, 32.95], [-13.09, 0.6, 31.51], [-0.27, 4.93, 30.75], [-15.12, 0.63, 30.04], [-6.82, 2.04, 53.22], [-8.54, 3.5, 52.2], [-10.41, 2.04, 51.53], [-7.68, 3.5, 50.04], [-11.37, 2.04, 49.23], [-9.58, 3.5, 48.4], [-6.79, 2.04, 46.97], [-8.62, 3.49, 46.15], [-10.44, 2.02, 45.32], [-7.68, 3.49, 43.88], [-11.38, 2.03, 43.06], [-9.56, 3.52, 42.23], [-6.79, 2.04, 40.79], [-8.62, 3.49, 39.96], [-10.44, 2.02, 39.14], [-7.68, 3.49, 37.69], [-11.38, 2.03, 36.87], [-9.56, 3.52, 36.04], [-6.8, 2.03, 34.6], [-8.62, 3.49, 33.8], [-10.43, 2.04, 32.93], [-7.71, 3.45, 31.5], [-11.25, 2.05, 30.67], [-9.51, 3.54, 29.75], [-1.3, 2.04, 53.22], [-3.01, 3.5, 52.2], [-4.88, 2.04, 51.53], [-2.16, 3.5, 50.04], [-5.85, 2.04, 49.23], [-4.05, 3.5, 48.4], [-1.26, 2.04, 46.97], [-3.09, 3.49, 46.15], [-4.91, 2.02, 45.32], [-2.15, 3.49, 43.88], [-5.86, 2.03, 43.06], [-4.03, 3.52, 42.23], [-1.26, 2.04, 40.79], [-3.09, 3.49, 39.96], [-4.91, 2.02, 39.14], [-2.15, 3.49, 37.69], [-5.86, 2.03, 36.87], [-4.03, 3.52, 36.04], [-1.27, 2.04, 34.6], [-3.1, 3.5, 33.79], [-4.91, 2.04, 32.95], [-2.21, 3.52, 31.48], [-5.77, 2.01, 30.73], [-4.06, 3.52, 29.79], [-12.35, 2.04, 53.22], [-14.07, 3.5, 52.2], [-15.94, 2.04, 51.53], [-13.21, 3.5, 50.04], [-0.32, 2.04, 49.23], [-15.1, 3.5, 48.4], [-12.32, 2.04, 46.97], [-14.14, 3.49, 46.15], [-15.97, 2.02, 45.32], [-13.21, 3.49, 43.88], [-0.33, 2.03, 43.06], [-15.08, 3.52, 42.23], [-12.32, 2.04, 40.79], [-14.14, 3.49, 39.96], [-15.97, 2.02, 39.14], [-13.21, 3.49, 37.69], [-0.33, 2.03, 36.87], [-15.08, 3.52, 36.04], [-12.32, 2.04, 34.58], [-14.15, 3.5, 33.75], [-15.99, 2.06, 32.91], [-13.21, 3.49, 31.4], [-0.38, 2.05, 30.71], [-15.19, 3.5, 29.68]], "largest_force_eV_per_A": 0.038}, "notes_on_the_results": {"warnings": ["The joined cell has next to no gap in r²SCAN, so the offsets depend on how the states there are filled.", "The interface has rearranged, moving an atom of S in CdS by 1.6 Å. The work includes that, and another search could end elsewhere."]}, "run_times": ["structure search with the learned potential PET-MAD and D3 (232 atoms): 321 s on 16 vCPUs (AMD EPYC).", "r²SCAN+rVV10 potentials and edges of a bulk crystal in our DFT code, 2 runs (2 to 6 atoms): 11 to 13 s each on 16 vCPUs (Intel Xeon).", "HSE06 band edges of a bulk crystal in our DFT code, 2 runs (2 to 6 atoms): 7 to 9 s each on 16 vCPUs (AMD EPYC, Intel Xeon).", "r²SCAN+rVV10 relaxation of a slab in our DFT code (232 atoms): 1,397 s on 60 vCPUs (AMD EPYC).", "r²SCAN+rVV10 single point of a slab in our DFT code (232 atoms): 261 s on 60 vCPUs (AMD EPYC).", "r²SCAN+rVV10 relaxation of a slab in our DFT code, 2 runs (88 to 144 atoms): 56 to 701 s each on 16 vCPUs (AMD EPYC).", "r²SCAN+rVV10 single point of a slab in our DFT code, 2 runs (88 to 144 atoms): 61 to 258 s each on 16 vCPUs (AMD EPYC)."]}